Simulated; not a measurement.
{"material": "Pm-3m PrCd(100) on P6₃/m Si₃N₄(10-10)", "family": "metals on semiconductors and insulators", "design": {"substrate": "Si3N4", "film": "PrCd", "fit": 1}, "method": "One abrupt interface between two stoichiometric slabs in vacuum, at 0 K, with the film strained to the substrate. Indices are on the axes of each space group's standard setting. Each crystal was relaxed beforehand in r²SCAN+rVV10 in VASP. The learned potential PET-MAD ranked its faces and endings, and with D3 chose the arrangement, and but for magnetic metals and some other magnets set the film's thinning and inner displacements and each slab's far face, which DFT holds as they are. r²SCAN+rVV10 in our DFT code (PAW, 480 eV, dipole correction) relaxed up to 6 Å on each side of the interface, and the same atoms of each slab alone, for up to three pairs of endings. The values are those of the pair with the highest work of separation less the cost of its two cuts, which is the potential's less what the bare slabs gain in DFT. Band edges are those of the unstrained bulk crystals in HSE06, plus any spin–orbit shift from r²SCAN in VASP, lined up by the atoms' potentials in each slab's middle, and followed to the interface along any field there.", "check_against_measurements": {"summary": "The barriers were compared with published measurements on 249 pairs, whatever face was measured and with a pair's two barriers related by its measured gap, and were 0.45 eV off for electrons and 0.53 for holes (root mean square), with the largest misses on wide gaps. Their differences between two substrates under one metal beat predicting none, though for electrons only narrowly without the gaps of over 5 eV, but those between two metals on one substrate didn't: they were 0.44 eV off against 0.38, though 70% of those measured at 0.2 eV or more had the right sign. The works were compared with those of 62 pairs, mostly from liquid drops on ceramics or glass and then raised by 28% (the median by which the solid metals' calculated surface energies exceed their liquids' measured surface tensions), and were 0.76 J/m² too high on average, most of all on nitrides, SiC and diamond, and their differences were worse than predicting none (1.04 against 0.54 J/m²). The dipole is unchecked. Where two metals' barriers were calculated to differ by 0.65 eV or more, the measured difference was typically a third of that, so a ranking of metals is the calculation's, and may not hold in real contacts. The 25 electron barriers that were calculated at 0.6 eV or less, with 1.5 eV or more for holes, were 0.5 eV too low on average. About a fifth of the library was added after this comparison: most of its magnets, ordered alloys and semimetals, every crystal of over 24 atoms, and those with Pr, Nd or a noble gas. Eleven electron barriers with those metals, seven of them Cr's, were then 0.77 eV off, or 0.43 without Cr on BN, which was 2.2 eV too low. Three more were stopped unfinished.", "properties": {"electron barrier": {"bar": "missed, with an error in a change of substrate of 0.63 eV, against a bar of 0.40 and 1.31 for predicting no change", "least_change_taken_as_resolved": "0.65 eV"}, "hole barrier": {"bar": "missed, with an error in a change of substrate of 0.80 eV, against a bar of 0.40 and 1.71 for predicting no change", "least_change_taken_as_resolved": "0.8 eV"}}, "failed": {"a barrier's change between two metals on one substrate": "an error of 0.44 eV, against a bar of 0.40 and 0.38 for predicting no change", "work of separation": "an error in a change of 1.04 J/m², against a bar of 0.45 and 0.54 for predicting no change"}}, "known_limit": "Against measurements of liquid metals on crystals with a gap, this method's works of separation did worse than predicting no change. They are those of ideal, clean faces, and can be many times the measured ones, above all on diamond, SiC and nitrides.", "warnings": ["The 4f electrons of Pr are held in the core, as for a trivalent atom, by pslibrary's PAW files with an added f projector that was set by agreement with VASP.", "Nothing tests how far the two crystals would react in time, or whether this interface could be grown. Other faces, endings or oxygen contents can give very different values."], "caution": "Some of these results are doubtful; see the notes after them.", "substrate": {"formula": "Si3N4", "space_group": "P6_3/m", "lattice_lengths_A": [7.597, 7.597, 2.903], "face": "(10-10)", "cells_in_the_ending": 1, "outer_planes_before_relaxing": "Si, N₃ at 0.6 Å, Si at 1.1 Å, Si at 1.5 Å", "on_the_relaxed_bare_face": "each element's outermost atom lies at a depth of 0.0 Å for N and 0.1 Å for Si", "hse06_gap_eV": 5.79, "r2scan_rvv10_gap_without_spin_orbit_coupling_eV": 4.97, "spin_orbit_coupling_included": false, "bare_ionisation_energy_eV": 7.53, "bare_electron_affinity_eV": 1.74}, "film": {"formula": "PrCd", "space_group": "Pm-3m", "lattice_lengths_A": [3.85, 3.85, 3.85], "face": "(100)", "cells_in_the_ending": 1, "outer_planes_before_relaxing": "Pr, Cd at 1.9 Å", "on_the_relaxed_bare_face": "each element's outermost atom lies at a depth of 0.0 Å for Pr and 1.8 Å for Cd", "note": "The lattice lengths are the unstrained crystal's, and the bare levels the strained film's.", "bare_work_function_eV": 2.92}, "fit": "6 cells of PrCd(100) on 4 of Si₃N₄(10-10), with [010] along [1-210], in 88.2 Å² and 204 atoms; the film is strained by +0.5% and −1.3% in the plane and +0.8% along its normal", "values": {"electron_barrier_eV": 3.26, "hole_barrier_eV": 2.53, "work_of_separation_J_per_m2": 3.01, "shortest_distance_across_A": 2.41, "interface_dipole_eV": -2.08}, "standard_errors": {}, "definitions": {"electron_barrier_eV": "The substrate's conduction edge less the Fermi level.", "hole_barrier_eV": "The Fermi level less the substrate's valence edge.", "work_of_separation_J_per_m2": "The energy to part the interface into two relaxed slabs, with the film still strained.", "shortest_distance_across_A": "The shortest distance between an atom of the substrate and one of the film.", "interface_dipole_eV": "How far joining raises the film's levels against the substrate's, from where a common vacuum level puts them."}, "search": ["the learned potential PET-MAD, with D3's dispersion, relaxed 32 placings of 2 pairs of endings, and has a work of separation of 3.17 J/m² for this one", "Si₃N₄ ends, before relaxing and in one cell of its face, in Si, N₃ at 0.6 Å, Si at 1.1 Å, Si at 1.5 Å", "PrCd ends, before relaxing and in one cell of its face, in Pr, Cd at 1.9 Å", "the potential has no spin, and was given La in place of Pr"], "other_endings": ["in the same DFT with PrCd ending in Cd, Pr at 1.9 Å, which ranks 0.94 J/m² behind: electron barrier 3.68 eV, hole barrier 2.11 eV, dipole −1.47 eV and work of separation 2.11 J/m², with a bare work function of 3.95 eV for PrCd and Cd–N nearest across (its joined cell's furthest atom, of Pr, moved 3.01 Å; less sure, for a field in a slab, states deep in a bare slab's gap, a rearranged joined cell and a slab that may have changed form)"], "bonding": "shortest distance across 2.41 Å (Pr–N, the film's atom first); contacts within 1.17 times their covalent radii and 0.7 Å of both atoms' shortest: Pr–N 13.6 per nm² at 2.41–3.10 Å, Pr–Si 11.3 per nm² at 2.91–3.35 Å", "structure": {"cell_A": [[0.0, 7.597, 0.0], [-11.611, 0.0, 0.0], [0.0, 0.0, 43.2]], "symbols": "Si N N N Si Si N N Si Si N N N Si Si N N N Si Si N N Si Si N N N Si Si N N N Si Si N N Si Si N N N Si Si N N N Si Si N N Si Si N N N Si Si N N N Si Si N N Si Si N N N Si Si N N N Si Si N N Si Si N N N Si Si N N N Si Si N N Si Si N N N Si Si N N N Si Si N N Si Si N N N Si Si N N N Si Si N N Si Si N N N Si Si N N N Si Si N N Si Si N N N Si Si N N N Si Si N N Si Si N N N Si Si N N N Si Si N N Si Si N N N Si Cd Pr Cd Pr Cd Pr Cd Pr Cd Pr Cd Pr Cd Pr Cd Pr Cd Pr Cd Pr Cd Pr Cd Pr Cd Pr Cd Pr Cd Pr Cd Pr Cd Pr Cd Pr", "substrate_atoms": 168, "positions_from_the_learned_potential_A": [[-7.98, 7.37, 6.87], [-6.53, 3.79, 6.69], [-6.53, 6.57, 6.81], [-7.98, 1.39, 6.99], [-6.53, 2.33, 7.4], [-6.53, 5.01, 7.76], [-7.98, 5.27, 8.72], [-6.53, 2.35, 9.15], [-7.98, 2.41, 10.1], [-7.98, 5.4, 10.46], [-6.53, 6.23, 10.9], [-7.98, 1.01, 11.11], [-7.98, 3.8, 11.12], [-6.53, 0.22, 11.61], [-7.98, 3.58, 12.84], [-6.53, 7.6, 13.32], [-6.53, 2.78, 13.34], [-7.98, 5.17, 13.54], [-6.53, 6.0, 13.99], [-6.53, 1.38, 14.36], [-7.98, 1.41, 15.31], [-6.53, 6.19, 15.72], [-7.98, 6.22, 16.66], [-7.98, 1.59, 17.04], [-6.53, 2.43, 17.49], [-7.98, 4.82, 17.69], [-7.98, 0.0, 17.71], [-6.53, 4.01, 18.19], [-7.98, 7.38, 19.42], [-6.53, 3.82, 19.9], [-6.53, 6.59, 19.95], [-7.98, 1.39, 20.06], [-6.53, 2.21, 20.51], [-6.53, 5.18, 20.96], [-7.97, 5.23, 21.93], [-6.54, 2.35, 22.22], [-7.98, 2.37, 23.16], [-7.97, 5.17, 23.66], [-6.53, 6.01, 24.3], [-8.0, 0.87, 24.1], [-7.99, 3.61, 24.31], [-6.51, 0.13, 24.71], [-5.08, 7.37, 6.87], [-3.63, 3.79, 6.69], [-3.63, 6.57, 6.81], [-5.08, 1.39, 6.99], [-3.63, 2.33, 7.4], [-3.63, 5.01, 7.76], [-5.08, 5.27, 8.72], [-3.63, 2.35, 9.15], [-5.08, 2.41, 10.1], [-5.08, 5.4, 10.46], [-3.63, 6.23, 10.9], [-5.08, 1.01, 11.11], [-5.08, 3.8, 11.12], [-3.63, 0.22, 11.61], [-5.08, 3.58, 12.84], [-3.63, 7.6, 13.32], [-3.63, 2.78, 13.34], [-5.08, 5.17, 13.54], [-3.63, 6.0, 13.99], [-3.63, 1.38, 14.36], [-5.08, 1.41, 15.31], [-3.63, 6.19, 15.72], [-5.08, 6.22, 16.66], [-5.08, 1.59, 17.04], [-3.63, 2.43, 17.49], [-5.08, 4.82, 17.69], [-5.08, 0.0, 17.71], [-3.63, 4.01, 18.19], [-5.08, 7.38, 19.42], [-3.63, 3.83, 19.91], [-3.63, 6.59, 19.98], [-5.08, 1.39, 20.07], [-3.63, 2.22, 20.5], [-3.62, 5.18, 20.99], [-5.09, 5.21, 21.95], [-3.64, 2.38, 22.22], [-5.09, 2.35, 23.14], [-5.1, 5.13, 23.68], [-3.64, 5.92, 24.26], [-5.06, 0.84, 24.02], [-5.09, 3.57, 24.32], [-3.6, 0.05, 24.57], [-2.18, 7.37, 6.87], [-0.72, 3.79, 6.69], [-0.73, 6.57, 6.81], [-2.18, 1.39, 6.99], [-0.73, 2.33, 7.4], [-0.73, 5.01, 7.76], [-2.18, 5.27, 8.72], [-0.73, 2.35, 9.15], [-2.18, 2.41, 10.1], [-2.18, 5.4, 10.46], [-0.73, 6.23, 10.9], [-2.18, 1.01, 11.11], [-2.18, 3.8, 11.12], [-0.73, 0.22, 11.61], [-2.18, 3.58, 12.84], [-0.73, 7.6, 13.32], [-0.73, 2.78, 13.34], [-2.18, 5.17, 13.54], [-0.73, 6.0, 13.99], [-0.73, 1.38, 14.36], [-2.18, 1.41, 15.31], [-0.73, 6.19, 15.72], [-2.18, 6.22, 16.66], [-2.18, 1.59, 17.04], [-0.73, 2.43, 17.49], [-2.18, 4.82, 17.69], [-2.18, 0.0, 17.71], [-0.73, 4.01, 18.19], [-2.18, 7.38, 19.42], [-0.72, 3.83, 19.9], [-0.73, 6.59, 19.98], [-2.18, 1.39, 20.07], [-0.72, 2.22, 20.5], [-0.73, 5.17, 21.0], [-2.18, 5.17, 21.99], [-0.72, 2.38, 22.22], [-2.18, 2.32, 23.13], [-2.18, 5.05, 23.74], [-0.72, 5.9, 24.3], [-2.17, 0.75, 23.89], [-2.18, 3.47, 24.4], [-0.74, 0.03, 24.52], [-10.89, 7.37, 6.87], [-9.43, 3.79, 6.69], [-9.44, 6.57, 6.81], [-10.89, 1.39, 6.99], [-9.43, 2.33, 7.4], [-9.43, 5.01, 7.76], [-10.88, 5.27, 8.72], [-9.43, 2.35, 9.15], [-10.88, 2.41, 10.1], [-10.89, 5.4, 10.46], [-9.44, 6.23, 10.9], [-10.89, 1.01, 11.11], [-10.89, 3.8, 11.12], [-9.43, 0.22, 11.61], [-10.89, 3.58, 12.84], [-9.43, 7.6, 13.32], [-9.43, 2.78, 13.34], [-10.89, 5.17, 13.54], [-9.43, 6.0, 13.99], [-9.43, 1.38, 14.36], [-10.89, 1.41, 15.31], [-9.43, 6.19, 15.72], [-10.89, 6.22, 16.66], [-10.89, 1.59, 17.04], [-9.43, 2.43, 17.49], [-10.89, 4.82, 17.69], [-10.89, 0.0, 17.71], [-9.43, 4.01, 18.19], [-10.89, 7.38, 19.42], [-9.43, 3.82, 19.9], [-9.44, 6.59, 19.96], [-10.88, 1.39, 20.07], [-9.43, 2.21, 20.5], [-9.44, 5.18, 20.97], [-10.88, 5.2, 21.97], [-9.42, 2.35, 22.21], [-10.87, 2.33, 23.12], [-10.86, 5.1, 23.71], [-9.42, 5.98, 24.26], [-10.91, 0.8, 23.96], [-10.86, 3.53, 24.33], [-9.48, 0.09, 24.67], [-10.17, 0.39, 36.51], [-0.5, 6.09, 34.62], [-10.17, 0.4, 32.61], [-0.49, 6.1, 30.59], [-10.01, 0.61, 28.57], [-0.46, 6.27, 27.1], [-6.3, 0.39, 36.51], [-8.24, 6.09, 34.62], [-6.3, 0.4, 32.61], [-8.22, 6.11, 30.58], [-6.32, 0.61, 28.55], [-8.19, 6.02, 26.82], [-2.43, 0.39, 36.51], [-4.37, 6.09, 34.62], [-2.43, 0.4, 32.61], [-4.38, 6.12, 30.59], [-2.57, 0.62, 28.53], [-4.46, 6.05, 26.91], [-10.17, 4.19, 36.51], [-0.5, 2.29, 34.62], [-10.17, 4.2, 32.61], [-0.51, 2.23, 30.51], [-10.17, 4.03, 28.58], [-0.53, 2.6, 26.1], [-6.3, 4.19, 36.51], [-8.24, 2.29, 34.62], [-6.3, 4.2, 32.61], [-8.24, 2.32, 30.69], [-6.31, 3.96, 28.59], [-8.24, 2.38, 26.36], [-2.43, 4.19, 36.51], [-4.37, 2.29, 34.62], [-2.43, 4.2, 32.61], [-4.37, 2.32, 30.64], [-2.43, 4.07, 28.57], [-4.34, 2.4, 26.26]], "relaxed_positions_A": [[-7.98, 7.37, 6.87], [-6.53, 3.79, 6.69], [-6.53, 6.57, 6.81], [-7.98, 1.39, 6.99], [-6.53, 2.33, 7.4], [-6.53, 5.01, 7.76], [-7.98, 5.27, 8.72], [-6.53, 2.35, 9.15], [-7.98, 2.41, 10.1], [-7.98, 5.4, 10.46], [-6.53, 6.23, 10.9], [-7.98, 1.01, 11.11], [-7.98, 3.8, 11.12], [-6.53, 0.22, 11.61], [-7.98, 3.58, 12.84], [-6.53, 7.6, 13.32], [-6.53, 2.78, 13.34], [-7.98, 5.17, 13.54], [-6.53, 6.0, 13.99], [-6.53, 1.38, 14.36], [-7.98, 1.41, 15.31], [-6.53, 6.19, 15.72], [-7.98, 6.22, 16.66], [-7.98, 1.59, 17.04], [-6.53, 2.43, 17.49], [-7.98, 4.82, 17.69], [-7.98, 0.0, 17.71], [-6.53, 4.01, 18.19], [-7.98, 7.38, 19.42], [-6.53, 3.83, 19.9], [-6.53, 6.59, 19.95], [-7.98, 1.39, 20.05], [-6.53, 2.22, 20.51], [-6.53, 5.19, 20.97], [-7.98, 5.22, 21.94], [-6.54, 2.37, 22.21], [-7.98, 2.38, 23.17], [-7.96, 5.15, 23.68], [-6.54, 6.01, 24.31], [-7.99, 0.85, 24.03], [-7.98, 3.6, 24.34], [-6.52, 0.15, 24.74], [-5.08, 7.37, 6.87], [-3.63, 3.79, 6.69], [-3.63, 6.57, 6.81], [-5.08, 1.39, 6.99], [-3.63, 2.33, 7.4], [-3.63, 5.01, 7.76], [-5.08, 5.27, 8.72], [-3.63, 2.35, 9.15], [-5.08, 2.41, 10.1], [-5.08, 5.4, 10.46], [-3.63, 6.23, 10.9], [-5.08, 1.01, 11.11], [-5.08, 3.8, 11.12], [-3.63, 0.22, 11.61], [-5.08, 3.58, 12.84], [-3.63, 7.6, 13.32], [-3.63, 2.78, 13.34], [-5.08, 5.17, 13.54], [-3.63, 6.0, 13.99], [-3.63, 1.38, 14.36], [-5.08, 1.41, 15.31], [-3.63, 6.19, 15.72], [-5.08, 6.22, 16.66], [-5.08, 1.59, 17.04], [-3.63, 2.43, 17.49], [-5.08, 4.82, 17.69], [-5.08, 0.0, 17.71], [-3.63, 4.01, 18.19], [-5.08, 7.38, 19.42], [-3.63, 3.83, 19.9], [-3.63, 6.59, 19.97], [-5.08, 1.39, 20.05], [-3.63, 2.21, 20.51], [-3.62, 5.18, 21.0], [-5.09, 5.22, 21.96], [-3.63, 2.35, 22.21], [-5.09, 2.34, 23.14], [-5.11, 5.13, 23.71], [-3.64, 5.9, 24.3], [-5.06, 0.81, 23.99], [-5.08, 3.56, 24.32], [-3.6, 0.04, 24.62], [-2.18, 7.37, 6.87], [-0.72, 3.79, 6.69], [-0.73, 6.57, 6.81], [-2.18, 1.39, 6.99], [-0.73, 2.33, 7.4], [-0.73, 5.01, 7.76], [-2.18, 5.27, 8.72], [-0.73, 2.35, 9.15], [-2.18, 2.41, 10.1], [-2.18, 5.4, 10.46], [-0.73, 6.23, 10.9], [-2.18, 1.01, 11.11], [-2.18, 3.8, 11.12], [-0.73, 0.22, 11.61], [-2.18, 3.58, 12.84], [-0.73, 7.6, 13.32], [-0.73, 2.78, 13.34], [-2.18, 5.17, 13.54], [-0.73, 6.0, 13.99], [-0.73, 1.38, 14.36], [-2.18, 1.41, 15.31], [-0.73, 6.19, 15.72], [-2.18, 6.22, 16.66], [-2.18, 1.59, 17.04], [-0.73, 2.43, 17.49], [-2.18, 4.82, 17.69], [-2.18, 0.0, 17.71], [-0.73, 4.01, 18.19], [-2.18, 7.38, 19.42], [-0.72, 3.83, 19.91], [-0.73, 6.59, 19.98], [-2.18, 1.39, 20.04], [-0.73, 2.21, 20.51], [-0.73, 5.18, 21.01], [-2.18, 5.18, 22.0], [-0.72, 2.34, 22.21], [-2.18, 2.27, 23.14], [-2.19, 5.02, 23.77], [-0.72, 5.86, 24.33], [-2.17, 0.69, 23.88], [-2.19, 3.43, 24.39], [-0.73, 0.01, 24.61], [-10.89, 7.37, 6.87], [-9.43, 3.79, 6.69], [-9.44, 6.57, 6.81], [-10.89, 1.39, 6.99], [-9.43, 2.33, 7.4], [-9.43, 5.01, 7.76], [-10.88, 5.27, 8.72], [-9.43, 2.35, 9.15], [-10.88, 2.41, 10.1], [-10.89, 5.4, 10.46], [-9.44, 6.23, 10.9], [-10.89, 1.01, 11.11], [-10.89, 3.8, 11.12], [-9.43, 0.22, 11.61], [-10.89, 3.58, 12.84], [-9.43, 7.6, 13.32], [-9.43, 2.78, 13.34], [-10.89, 5.17, 13.54], [-9.43, 6.0, 13.99], [-9.43, 1.38, 14.36], [-10.89, 1.41, 15.31], [-9.43, 6.19, 15.72], [-10.89, 6.22, 16.66], [-10.89, 1.59, 17.04], [-9.43, 2.43, 17.49], [-10.89, 4.82, 17.69], [-10.89, 0.0, 17.71], [-9.43, 4.01, 18.19], [-10.89, 7.38, 19.42], [-9.44, 3.82, 19.9], [-9.44, 6.59, 19.96], [-10.88, 1.39, 20.05], [-9.43, 2.21, 20.51], [-9.44, 5.18, 20.98], [-10.88, 5.2, 21.98], [-9.42, 2.36, 22.21], [-10.87, 2.29, 23.13], [-10.86, 5.07, 23.74], [-9.42, 5.95, 24.27], [-10.9, 0.75, 23.95], [-10.86, 3.49, 24.34], [-9.45, 0.07, 24.67], [-10.21, 0.23, 36.3], [-0.54, 5.93, 34.41], [-10.21, 0.24, 32.4], [-0.53, 5.98, 30.44], [-10.14, 0.41, 28.56], [-0.58, 6.03, 27.06], [-6.34, 0.23, 36.3], [-8.28, 5.93, 34.41], [-6.34, 0.24, 32.4], [-8.27, 5.95, 30.41], [-6.35, 0.39, 28.54], [-8.27, 5.77, 26.71], [-2.47, 0.23, 36.3], [-4.41, 5.93, 34.41], [-2.47, 0.24, 32.4], [-4.41, 5.97, 30.43], [-2.52, 0.5, 28.56], [-4.35, 5.87, 26.88], [-10.21, 4.03, 36.3], [-0.54, 2.13, 34.41], [-10.21, 4.04, 32.4], [-0.51, 2.13, 30.47], [-10.18, 3.85, 28.53], [-0.58, 2.53, 26.1], [-6.34, 4.03, 36.3], [-8.28, 2.13, 34.41], [-6.34, 4.04, 32.4], [-8.26, 2.12, 30.55], [-6.33, 3.82, 28.56], [-8.27, 2.19, 26.37], [-2.47, 4.03, 36.3], [-4.41, 2.13, 34.41], [-2.47, 4.04, 32.4], [-4.43, 2.12, 30.53], [-2.51, 3.82, 28.57], [-4.4, 2.31, 26.26]], "largest_force_eV_per_A": 0.108}, "notes_on_the_results": {"warnings": ["Alone, the slab of Si₃N₄ has states deep in its gap, as a face that isn't fully reconstructed does. Its bare levels, the dipole and the work may therefore be far from a real surface's, and so may the line-up where the crystals hardly bond."]}, "run_times": ["structure search with the learned potential PET-MAD and D3 (204 atoms): 527 s on 16 vCPUs (Intel Xeon).", "r²SCAN+rVV10 potentials and edges of a bulk crystal in our DFT code (14 atoms): 7 s on 16 vCPUs (AMD EPYC).", "HSE06 band edges of a bulk crystal in our DFT code (14 atoms): 12 s on 16 vCPUs (AMD EPYC).", "r²SCAN+rVV10 relaxation of a slab in our DFT code, 2 runs (168 to 204 atoms): 361 to 1,836 s each on 16 vCPUs (Intel Xeon).", "r²SCAN+rVV10 single point of a slab in our DFT code, 2 runs (168 to 204 atoms): 197 to 390 s each on 16 vCPUs (Intel Xeon).", "r²SCAN+rVV10 relaxation of a slab in our DFT code, 3 runs (36 to 204 atoms): 140 to 5,140 s each on 16 vCPUs (Intel Xeon).", "r²SCAN+rVV10 single point of a slab in our DFT code, 3 runs (36 to 204 atoms): 307 to 6,229 s each on 16 vCPUs (Intel Xeon).", "r²SCAN+rVV10 relaxation of a slab in our DFT code (204 atoms): 4,552 s on 16 vCPUs (Intel Xeon)."]}